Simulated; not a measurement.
{"formula": "SrBi15Ti12O48", "space_group": "P1", "property": "band gap", "method": {"name": "HSE06, without phonons or spin–orbit coupling, but for the values that name the coupling", "program": "dft", "known_error": "We have no test on such magnets, and in our tests on 44 magnetic insulators of 3d metals HSE06 missed the measured gap by 0.7 eV on average."}, "notes": ["Whether the gap is direct is left open, since the calculated cell is nearly 2 copies of a smaller one, whose bands it folds together.", "That is with the moments along c, and is only an estimate, since a magnet's band edges may be other states in the two methods.", "The remaining notes are on the crystal's structure and ground state.", "r²SCAN can choose the wrong magnetic order, or give one to a crystal that really has none."], "caution": "The crystal's structure or ground state is in some doubt; see the notes after the results.", "structure": {"cell": {"a": 5.433, "b": 10.78, "c": 16.917, "alpha": 89.96, "beta": 80.83, "gamma": 89.75}, "sites": [["Sr", "1a", -0.0023, 0.0018, 0.0015], ["Bi", "1a", 0.1006, 0.0041, 0.7412], ["Bi", "1a", 0.0951, 0.5003, 0.7449], ["Bi", "1a", 0.2153, 0.0098, 0.4545], ["Bi", "1a", 0.2133, 0.5098, 0.455], ["Bi", "1a", 0.2972, 0.2575, 0.3016], ["Bi", "1a", 0.3001, 0.7587, 0.3012], ["Bi", "1a", 0.4504, 0.2417, 0.0123], ["Bi", "1a", 0.4556, 0.7451, 0.0125], ["Bi", "1a", 0.5898, 0.2494, 0.7446], ["Bi", "1a", 0.6016, 0.7465, 0.7393], ["Bi", "1a", 0.7123, 0.2376, 0.4549], ["Bi", "1a", 0.7154, 0.7369, 0.4552], ["Bi", "1a", 0.7981, 0.4892, 0.3018], ["Bi", "1a", 0.7988, 0.9893, 0.3011], ["Bi", "1a", 0.9542, 0.5021, 0.0117], ["Ti", "1a", 0.0748, 0.7557, 0.8702], ["Ti", "1a", 0.0717, 0.2529, 0.8701], ["Ti", "1a", 0.2002, 0.2519, 0.618], ["Ti", "1a", 0.2097, 0.7544, 0.6179], ["Ti", "1a", 0.4353, 0.496, 0.134], ["Ti", "1a", 0.4453, 0.9969, 0.1316], ["Ti", "1a", 0.57, 0.9976, 0.8743], ["Ti", "1a", 0.5747, 0.4967, 0.8681], ["Ti", "1a", 0.7064, 0.9992, 0.6173], ["Ti", "1a", 0.7035, 0.4939, 0.6185], ["Ti", "1a", 0.9293, 0.2473, 0.1341], ["Ti", "1a", 0.9337, 0.7551, 0.1321], ["O", "1a", 0.0187, 0.4025, 0.6205], ["O", "1a", 0.0261, 0.9024, 0.6222], ["O", "1a", 0.0312, 0.1282, 0.3756], ["O", "1a", 0.0319, 0.6284, 0.3756], ["O", "1a", 0.031, 0.8787, 0.3756], ["O", "1a", 0.0291, 0.3784, 0.3764], ["O", "1a", 0.0516, 0.7158, 0.9813], ["O", "1a", 0.064, 0.2298, 0.9813], ["O", "1a", 0.1773, 0.2856, 0.7501], ["O", "1a", 0.195, 0.7918, 0.7513], ["O", "1a", 0.2046, 0.8768, 0.096], ["O", "1a", 0.2052, 0.3802, 0.0997], ["O", "1a", 0.2229, 0.1358, 0.1131], ["O", "1a", 0.235, 0.6359, 0.1128], ["O", "1a", 0.2653, 0.2176, 0.5134], ["O", "1a", 0.2659, 0.7172, 0.5139], ["O", "1a", 0.3305, 0.1081, 0.8453], ["O", "1a", 0.3364, 0.6105, 0.8447], ["O", "1a", 0.3765, 0.855, 0.8863], ["O", "1a", 0.389, 0.9757, 0.2352], ["O", "1a", 0.3995, 0.3518, 0.8769], ["O", "1a", 0.3887, 0.4786, 0.2375], ["O", "1a", 0.4277, 0.1073, 0.6521], ["O", "1a", 0.433, 0.6123, 0.6544], ["O", "1a", 0.5149, 0.3501, 0.6215], ["O", "1a", 0.5278, 0.8475, 0.6212], ["O", "1a", 0.5166, 0.033, 0.9834], ["O", "1a", 0.5303, 0.1199, 0.3756], ["O", "1a", 0.5291, 0.3695, 0.3759], ["O", "1a", 0.5318, 0.6199, 0.3761], ["O", "1a", 0.5301, 0.8697, 0.3755], ["O", "1a", 0.5642, 0.5309, 0.9799], ["O", "1a", 0.6765, 0.9546, 0.7511], ["O", "1a", 0.6823, 0.4617, 0.7491], ["O", "1a", 0.6965, 0.866, 0.0984], ["O", "1a", 0.7064, 0.3714, 0.0976], ["O", "1a", 0.7139, 0.1179, 0.1175], ["O", "1a", 0.7356, 0.6114, 0.1131], ["O", "1a", 0.7669, 0.5329, 0.5141], ["O", "1a", 0.7657, 0.0305, 0.5125], ["O", "1a", 0.8276, 0.1424, 0.8515], ["O", "1a", 0.8324, 0.6477, 0.8387], ["O", "1a", 0.8809, 0.8961, 0.8813], ["O", "1a", 0.9018, 0.4053, 0.8769], ["O", "1a", 0.8894, 0.7734, 0.2358], ["O", "1a", 0.8883, 0.27, 0.2376], ["O", "1a", 0.9261, 0.1401, 0.6521], ["O", "1a", 0.9256, 0.6472, 0.6555]], "relaxed_in": "r²SCAN", "starting_structure": "a guess, made by putting other elements into another crystal's structure, and relaxing or resizing it with learned potentials"}, "values": {"band_gap_eV": 0.77, "gap_type": null, "least_direct_gap_eV": null, "band_gap_with_spin_orbit_eV": 0.78, "sizes_of_the_largest_moments_within_atomic_spheres_μB": {"O": 0.21}}, "ground_state": {"method": "r²SCAN", "program": "dft", "energy_above_hull_meV_per_atom": 8, "band_gap_eV": 0.16, "band_gap_with_spin_orbit_eV": 0.16, "magnetic_order": "ferromagnetic", "kind_of_order_is_decided_in_this_method": false}, "notes_on_the_results": {"notes": ["The gap with spin–orbit coupling is HSE06's, plus the 0.01 eV that the coupling adds to the gap in r²SCAN on this structure.", "The coupling changes the ground state's gap by at most a third, and on average narrows its direct gaps by under a third of the least one, so the bands are taken not to be inverted by it.", "The remaining notes are on the crystal's structure and ground state.", "The magnetic order is undecided, since the lowest states are too close to rank with confidence.", "The gap depends on the order: in r²SCAN and on the same k-points, another state, with opposed spins and no net moment, has a gap that is 0.08 eV wider.", "The ground state's band edges weren't searched for again with spin–orbit coupling, so its gap with that may be too wide."]}, "run_times": {"this_property": ["HSE06 single point with band energies, 2 runs (76 atoms, 6 k-points, spin-polarised): 4.3 min (bands at 3 k-points) and 8.6 min (bands at 8 k-points) on 32 vCPUs (Intel Xeon).", "PBEsol+U single point (76 atoms, 4 k-points, spin-polarised): 16 s on 16 vCPUs (Intel Xeon).", "HSE06 single point (76 atoms, 6 k-points, spin-polarised): 3.1 min on 32 vCPUs (Intel Xeon).", "Together these used 8.6 vCPU-hours."]}}